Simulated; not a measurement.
{"series": "On β-ZrF₄(100), one Zr atom takes one NH₃ after another", "what_changes": "their number", "about": "These values are gathered from the members' own records, and the series may have further members that aren't given here. A pair of members is compared in the methods that have both. The methods disagree on it if two put it in opposite orders, each by more than any stated margin, and it's otherwise too close to tell if one is within that margin. Signs are counted likewise. A percentage is null where the mean size is within the margin. Agreement between methods doesn't show that they're right.", "quantities": [{"quantity": "the energy to take up the last ligand, in eV", "methods_and_checks": ["A model of a step in thermal atomic layer etching. Materials and reagents are varied systematically, so this pair needn't be a known or workable etch. Each value is the energy of its equation's right side less the left, so a large positive one is a very unfavourable step. What isn't in square brackets is a gas. Each gas is the one written molecule, though some would condense or form dimers, as those of Al and Ga do strongly. Plane-wave PAW DFT, with no zero-point terms. Learned potentials proposed the structures, r²SCAN+rVV10 converged them, and any other method is a single point on those. RPBE has no dispersion term, so can put a state that dispersion binds, as it does a large adsorbed molecule, far too high. This sort of step hasn't been checked against measurements on surfaces. With two or more ligands on the atom, one search alone can miss a far lower form. "], "members": [{"member": "1", "note": "[surface] + NH₃ → [Zr with 1 NH₃].", "r²SCAN+rVV10": -1.6, "HSE06-D3(BJ)": -1.52, "rev-vdW-DF2": -1.41, "RPBE": -0.78, "ωB97M-V": -1.59}, {"member": "2", "note": "[Zr with 1 NH₃] + NH₃ → [Zr with 2 NH₃].", "r²SCAN+rVV10": -1.19, "HSE06-D3(BJ)": -1.04, "rev-vdW-DF2": -1.01, "RPBE": -0.32, "ωB97M-V": -1.13}], "agreement": {"margin": 0.03, "all methods but RPBE": {"on_each_member's_sign": {"agree": 2, "disagree": 0}, "on_each_pair's_order": {"agree": 1, "disagree": 0}}, "all methods": {"on_each_member's_sign": {"agree": 2, "disagree": 0}, "on_each_pair's_order": {"agree": 1, "disagree": 0}}, "HSE06-D3(BJ) against r²SCAN+rVV10": {"on_each_member's_sign": {"agree": 2, "disagree": 0}, "on_each_pair's_order": {"agree": 1, "disagree": 0}, "mean_difference": 0.115, "mean_absolute_difference_as_percent_of_the_mean_size": 8.2, "mean_absolute_difference_in_changes_between_members_as_percent_of_their_mean_size": 17.1}, "rev-vdW-DF2 against r²SCAN+rVV10": {"on_each_member's_sign": {"agree": 2, "disagree": 0}, "on_each_pair's_order": {"agree": 1, "disagree": 0}, "mean_difference": 0.185, "mean_absolute_difference_as_percent_of_the_mean_size": 13.3, "mean_absolute_difference_in_changes_between_members_as_percent_of_their_mean_size": 2.4}, "ωB97M-V against r²SCAN+rVV10": {"on_each_member's_sign": {"agree": 2, "disagree": 0}, "on_each_pair's_order": {"agree": 1, "disagree": 0}, "mean_difference": 0.035, "mean_absolute_difference_as_percent_of_the_mean_size": 2.5, "mean_absolute_difference_in_changes_between_members_as_percent_of_their_mean_size": 12.2}, "RPBE against r²SCAN+rVV10": {"on_each_member's_sign": {"agree": 2, "disagree": 0}, "on_each_pair's_order": {"agree": 1, "disagree": 0}, "mean_difference": 0.845, "mean_absolute_difference_as_percent_of_the_mean_size": 60.6, "mean_absolute_difference_in_changes_between_members_as_percent_of_their_mean_size": 12.2}}}, {"quantity": "the energy for the atom to leave with its ligands, in eV", "methods_and_checks": ["A model of a step in thermal atomic layer etching. Materials and reagents are varied systematically, so this pair needn't be a known or workable etch. Each value is the energy of its equation's right side less the left, so a large positive one is a very unfavourable step. What isn't in square brackets is a gas. Each gas is the one written molecule, though some would condense or form dimers, as those of Al and Ga do strongly. Plane-wave PAW DFT, with no zero-point terms. Learned potentials proposed the structures, r²SCAN+rVV10 converged them, and any other method is a single point on those. RPBE has no dispersion term, so can put a state that dispersion binds, as it does a large adsorbed molecule, far too high. This sort of step hasn't been checked against measurements on surfaces. With two or more ligands on the atom, one search alone can miss a far lower form. "], "members": [{"member": "1", "note": "[Zr with 1 NH₃] → [vacancy] + ZrF₄(NH₃).", "r²SCAN+rVV10": 3.99, "HSE06-D3(BJ)": 3.62, "rev-vdW-DF2": 3.03, "RPBE": 0.74, "ωB97M-V": 4.03}, {"member": "2", "note": "[Zr with 2 NH₃] → [vacancy] + ZrF₄(NH₃)₂.", "r²SCAN+rVV10": 4.32, "HSE06-D3(BJ)": 3.87, "rev-vdW-DF2": 3.3, "RPBE": 0.6, "ωB97M-V": 4.31}], "agreement": {"margin": 0.03, "all methods but RPBE": {"on_each_member's_sign": {"agree": 2, "disagree": 0}, "on_each_pair's_order": {"agree": 1, "disagree": 0}}, "all methods": {"on_each_member's_sign": {"agree": 2, "disagree": 0}, "on_each_pair's_order": {"agree": 0, "disagree": 1}}, "HSE06-D3(BJ) against r²SCAN+rVV10": {"on_each_member's_sign": {"agree": 2, "disagree": 0}, "on_each_pair's_order": {"agree": 1, "disagree": 0}, "mean_difference": -0.41, "mean_absolute_difference_as_percent_of_the_mean_size": 9.9, "mean_absolute_difference_in_changes_between_members_as_percent_of_their_mean_size": 24.2}, "rev-vdW-DF2 against r²SCAN+rVV10": {"on_each_member's_sign": {"agree": 2, "disagree": 0}, "on_each_pair's_order": {"agree": 1, "disagree": 0}, "mean_difference": -0.99, "mean_absolute_difference_as_percent_of_the_mean_size": 23.8, "mean_absolute_difference_in_changes_between_members_as_percent_of_their_mean_size": 18.2}, "ωB97M-V against r²SCAN+rVV10": {"on_each_member's_sign": {"agree": 2, "disagree": 0}, "on_each_pair's_order": {"agree": 1, "disagree": 0}, "mean_difference": 0.015, "mean_absolute_difference_as_percent_of_the_mean_size": 0.6, "mean_absolute_difference_in_changes_between_members_as_percent_of_their_mean_size": 15.2}, "RPBE against r²SCAN+rVV10": {"on_each_member's_sign": {"agree": 2, "disagree": 0}, "on_each_pair's_order": {"agree": 0, "disagree": 1}, "mean_difference": -3.49, "mean_absolute_difference_as_percent_of_the_mean_size": 83.9, "mean_absolute_difference_in_changes_between_members_as_percent_of_their_mean_size": 142.4}}}, {"quantity": "the energy of the whole removal from this site, in eV", "methods_and_checks": ["A model of a step in thermal atomic layer etching. Materials and reagents are varied systematically, so this pair needn't be a known or workable etch. Each value is the energy of its equation's right side less the left, so a large positive one is a very unfavourable step. What isn't in square brackets is a gas. Each gas is the one written molecule, though some would condense or form dimers, as those of Al and Ga do strongly. Plane-wave PAW DFT, with no zero-point terms. Learned potentials proposed the structures, r²SCAN+rVV10 converged them, and any other method is a single point on those. RPBE has no dispersion term, so can put a state that dispersion binds, as it does a large adsorbed molecule, far too high. This sort of step hasn't been checked against measurements on surfaces. With two or more ligands on the atom, one search alone can miss a far lower form. "], "members": [{"member": "1", "note": "[surface] + NH₃ → [vacancy] + ZrF₄(NH₃).", "r²SCAN+rVV10": 2.39, "HSE06-D3(BJ)": 2.1, "rev-vdW-DF2": 1.63, "RPBE": -0.03, "ωB97M-V": 2.44}, {"member": "2", "note": "[surface] + 2 NH₃ → [vacancy] + ZrF₄(NH₃)₂.", "r²SCAN+rVV10": 1.53, "HSE06-D3(BJ)": 1.31, "rev-vdW-DF2": 0.89, "RPBE": -0.49, "ωB97M-V": 1.59}], "agreement": {"margin": 0.03, "all methods but RPBE": {"on_each_member's_sign": {"agree": 2, "disagree": 0}, "on_each_pair's_order": {"agree": 1, "disagree": 0}}, "all methods": {"on_each_member's_sign": {"agree": 0, "disagree": 1, "too_close_to_tell": 1}, "on_each_pair's_order": {"agree": 1, "disagree": 0}}, "HSE06-D3(BJ) against r²SCAN+rVV10": {"on_each_member's_sign": {"agree": 2, "disagree": 0}, "on_each_pair's_order": {"agree": 1, "disagree": 0}, "mean_difference": -0.255, "mean_absolute_difference_as_percent_of_the_mean_size": 13.0, "mean_absolute_difference_in_changes_between_members_as_percent_of_their_mean_size": 8.1}, "rev-vdW-DF2 against r²SCAN+rVV10": {"on_each_member's_sign": {"agree": 2, "disagree": 0}, "on_each_pair's_order": {"agree": 1, "disagree": 0}, "mean_difference": -0.7, "mean_absolute_difference_as_percent_of_the_mean_size": 35.7, "mean_absolute_difference_in_changes_between_members_as_percent_of_their_mean_size": 14.0}, "ωB97M-V against r²SCAN+rVV10": {"on_each_member's_sign": {"agree": 2, "disagree": 0}, "on_each_pair's_order": {"agree": 1, "disagree": 0}, "mean_difference": 0.055, "mean_absolute_difference_as_percent_of_the_mean_size": 2.8, "mean_absolute_difference_in_changes_between_members_as_percent_of_their_mean_size": 1.2}, "RPBE against r²SCAN+rVV10": {"on_each_member's_sign": {"agree": 0, "disagree": 1, "too_close_to_tell": 1}, "on_each_pair's_order": {"agree": 1, "disagree": 0}, "mean_difference": -2.22, "mean_absolute_difference_as_percent_of_the_mean_size": 113.3, "mean_absolute_difference_in_changes_between_members_as_percent_of_their_mean_size": 46.5}}}, {"quantity": "the energy of the whole removal from the bulk crystal, in eV", "methods_and_checks": ["A model of a step in thermal atomic layer etching. Materials and reagents are varied systematically, so this pair needn't be a known or workable etch. Each value is the energy of its equation's right side less the left, so a large positive one is a very unfavourable step. What isn't in square brackets is a gas. Each gas is the one written molecule, though some would condense or form dimers, as those of Al and Ga do strongly. Plane-wave PAW DFT, with no zero-point terms. Learned potentials proposed the structures, r²SCAN+rVV10 converged them, and any other method is a single point on those. RPBE has no dispersion term, so can put a state that dispersion binds, as it does a large adsorbed molecule, far too high. This sort of step hasn't been checked against measurements on surfaces. With two or more ligands on the atom, one search alone can miss a far lower form. "], "members": [{"member": "1", "note": "[Zr's share of the crystal] + NH₃ → ZrF₄(NH₃).", "r²SCAN+rVV10": 1.53, "HSE06-D3(BJ)": 1.29, "rev-vdW-DF2": 0.96, "RPBE": -0.31, "ωB97M-V": 1.57}, {"member": "2", "note": "[Zr's share of the crystal] + 2 NH₃ → ZrF₄(NH₃)₂.", "r²SCAN+rVV10": 0.67, "HSE06-D3(BJ)": 0.5, "rev-vdW-DF2": 0.21, "RPBE": -0.77, "ωB97M-V": 0.72}], "agreement": {"margin": 0.03, "all methods but RPBE": {"on_each_member's_sign": {"agree": 2, "disagree": 0}, "on_each_pair's_order": {"agree": 1, "disagree": 0}}, "all methods": {"on_each_member's_sign": {"agree": 0, "disagree": 2}, "on_each_pair's_order": {"agree": 1, "disagree": 0}}, "HSE06-D3(BJ) against r²SCAN+rVV10": {"on_each_member's_sign": {"agree": 2, "disagree": 0}, "on_each_pair's_order": {"agree": 1, "disagree": 0}, "mean_difference": -0.205, "mean_absolute_difference_as_percent_of_the_mean_size": 18.6, "mean_absolute_difference_in_changes_between_members_as_percent_of_their_mean_size": 8.1}, "rev-vdW-DF2 against r²SCAN+rVV10": {"on_each_member's_sign": {"agree": 2, "disagree": 0}, "on_each_pair's_order": {"agree": 1, "disagree": 0}, "mean_difference": -0.515, "mean_absolute_difference_as_percent_of_the_mean_size": 46.8, "mean_absolute_difference_in_changes_between_members_as_percent_of_their_mean_size": 12.8}, "ωB97M-V against r²SCAN+rVV10": {"on_each_member's_sign": {"agree": 2, "disagree": 0}, "on_each_pair's_order": {"agree": 1, "disagree": 0}, "mean_difference": 0.045, "mean_absolute_difference_as_percent_of_the_mean_size": 4.1, "mean_absolute_difference_in_changes_between_members_as_percent_of_their_mean_size": 1.2}, "RPBE against r²SCAN+rVV10": {"on_each_member's_sign": {"agree": 0, "disagree": 2}, "on_each_pair's_order": {"agree": 1, "disagree": 0}, "mean_difference": -1.64, "mean_absolute_difference_as_percent_of_the_mean_size": 149.1, "mean_absolute_difference_in_changes_between_members_as_percent_of_their_mean_size": 46.5}}}]}